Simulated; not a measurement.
{"material": "I4₁/a CaWO₄(112) on Fm-3m CaF₂(111)", "family": "junctions of semiconductors and insulators", "design": {"substrate": "CaF2", "film": "CaWO4", "fit": 1}, "method": "One abrupt interface between two stoichiometric slabs in vacuum, at 0 K, with the film strained to the substrate. Indices are on the axes of each space group's standard setting. Each crystal was relaxed beforehand in r²SCAN+rVV10 in VASP. The learned potential PET-MAD ranked its faces and endings, and with D3 chose the arrangement, and but for magnetic metals and some other magnets set the film's thinning and inner displacements and each slab's far face, which DFT holds as they are. r²SCAN+rVV10 in our DFT code (PAW, 480 eV, dipole correction) relaxed up to 6 Å on each side of the interface, and the same atoms of each slab alone, for up to three pairs of endings. The values are those of the pair with the highest work of separation less the cost of its two cuts, which is the potential's less what the bare slabs gain in DFT. Band edges are those of the unstrained bulk crystals in HSE06, plus any spin–orbit shift from r²SCAN in VASP, lined up by the atoms' potentials in each slab's middle, and followed to the interface along any field there.", "check_against_measurements": {"summary": "The valence offsets were compared with published measurements on 103 pairs, whatever face was measured, and the conduction offsets on 40, many of them derived from measured gaps. They were 0.91 and 0.93 eV off (root mean square). Half of the valence offsets were within 0.38 eV, but 19 missed by over 1 eV, and the worst by 3.9 eV. Sorted afterwards, those with a face that is said to be made neutral by a partly filled plane, or with a warning of a field, did no better than predicting no change, and those with a gap of over 6 eV were about 1.2 eV off. The work and the dipole are unchecked. About a fifth of the library was added after this comparison: most of its magnets, ordered alloys and semimetals, every crystal of over 24 atoms, and those with Pr, Nd or a noble gas.", "properties": {"valence offset": {"bar": "missed, with a mean error in a change of 0.92 eV, against a bar of 0.35 and 1.76 for predicting no change", "least_change_taken_as_resolved": "0.95 eV"}, "conduction offset": {"bar": "missed, with a mean error in a change of 0.70 eV, against a bar of 0.35 and 1.42 for predicting no change", "least_change_taken_as_resolved": "0.95 eV"}}}, "known_limit": "Our DFT code often warns that a k-mesh, which is shifted off Γ, lacks the crystal's symmetry. For 107 bulk crystals with that warning, the HSE06 gaps were within 0.1 eV of VASP's. Its effect on the slabs is untested.", "warnings": ["Nothing tests how far the two crystals would react in time, or whether this interface could be grown. Other faces, endings or oxygen contents can give very different values."], "caution": "Some of these results are doubtful; see the notes after them.", "substrate": {"formula": "CaF2", "space_group": "Fm-3m", "lattice_lengths_A": [5.427, 5.427, 5.427], "face": "(111)", "cells_in_the_ending": 1, "outer_planes_before_relaxing": "F, Ca at 0.8 Å, F at 1.6 Å", "on_the_relaxed_bare_face": "each element's outermost atom lies at a depth of 0.0 Å for F and 0.8 Å for Ca", "hse06_gap_eV": 9.49, "r2scan_rvv10_gap_without_spin_orbit_coupling_eV": 7.94, "spin_orbit_coupling_included": false, "bare_ionisation_energy_eV": 9.65, "bare_electron_affinity_eV": 0.16}, "film": {"formula": "CaWO4", "space_group": "I4_1/a", "lattice_lengths_A": [5.222, 5.222, 11.258], "face": "(112)", "cells_in_the_ending": 1, "outer_planes_before_relaxing": "O, O₂ at 1.0 Å, Ca₂W₂O at 1.7 Å, O at 2.0 Å", "on_the_relaxed_bare_face": "each element's outermost atom lies at a depth of 0.0 Å for O, 1.7 Å for W and 1.8 Å for Ca", "note": "The lattice lengths are the unstrained crystal's, and the bare levels the strained film's.", "hse06_gap_eV": 5.58, "r2scan_rvv10_gap_without_spin_orbit_coupling_eV": 4.54, "spin_orbit_coupling_included": true, "bare_ionisation_energy_eV": 8.52, "bare_electron_affinity_eV": 2.94}, "fit": "1 cell of CaWO₄(112) on 4 of CaF₂(111), with [11-1] along [1-21], in 51.0 Å² and 144 atoms; the film is strained by +3.9% and −1.3% in the plane and −0.6% along its normal", "values": {"valence_offset_eV": 0.83, "conduction_offset_eV": -3.08, "work_of_separation_J_per_m2": 0.93, "shortest_distance_across_A": 2.17, "interface_dipole_eV": -0.31, "alignment": "straddling (type I), with the lower conduction edge in CaWO₄ and the higher valence edge in CaWO₄"}, "standard_errors": {}, "definitions": {"valence_offset_eV": "The film's valence edge less the substrate's.", "conduction_offset_eV": "The film's conduction edge less the substrate's.", "work_of_separation_J_per_m2": "The energy to part the interface into two relaxed slabs, with the film still strained.", "shortest_distance_across_A": "The shortest distance between an atom of the substrate and one of the film.", "interface_dipole_eV": "How far joining raises the film's levels against the substrate's, from where a common vacuum level puts them."}, "search": ["the learned potential PET-MAD, with D3's dispersion, relaxed 32 placings, and has a work of separation of 0.90 J/m² for this one", "CaF₂ ends, before relaxing and in one cell of its face, in F, Ca at 0.8 Å, F at 1.6 Å", "CaWO₄ ends, before relaxing and in one cell of its face, in O, O₂ at 1.0 Å, Ca₂W₂O at 1.7 Å, O at 2.0 Å"], "other_endings": [], "bonding": "shortest distance across 2.17 Å (Ca–F, the film's atom first); contacts within 1.17 times their covalent radii and 0.7 Å of both atoms' shortest: Ca–F 3.9 per nm² at 2.17–2.19 Å, W–F 2.0 per nm² at 2.34 Å, O–Ca 11.8 per nm² at 2.55–2.77 Å", "structure": {"cell_A": [[0.0, 6.647, 0.0], [-7.675, 0.0, 0.0], [0.0, 0.0, 50.4]], "symbols": "F Ca F F Ca F F Ca F F Ca F F Ca F F Ca F F Ca F F Ca F F Ca F F Ca F F Ca F F Ca F F Ca F F Ca F F Ca F F Ca F F Ca F F Ca F F Ca F F Ca F F Ca F F Ca F F Ca F F Ca F O O O O Ca Ca W W O O O O O O O O Ca Ca W W O O O O O O O O Ca Ca W W O O O O O O O O Ca Ca W W O O O O O O O O Ca Ca W W O O O O O O O O Ca Ca W W O O O O", "substrate_atoms": 72, "positions_from_the_learned_potential_A": [[-3.83, 0.0, 6.87], [-1.92, 1.11, 7.68], [-3.83, 2.22, 8.47], [-1.92, 1.11, 10.02], [-3.84, 2.21, 10.8], [-3.84, 6.64, 11.59], [-3.84, 2.22, 13.16], [-3.84, 0.0, 13.94], [-1.92, 1.11, 14.73], [-3.84, 0.0, 16.29], [-1.92, 1.11, 17.08], [-3.84, 2.22, 17.86], [-1.92, 1.09, 19.44], [-3.82, 2.26, 20.22], [-3.91, 0.05, 20.96], [-3.67, 1.95, 22.71], [-3.96, 6.42, 23.24], [-1.58, 1.52, 24.49], [-5.75, 3.33, 6.87], [-3.84, 4.43, 7.68], [-5.75, 5.54, 8.47], [-3.84, 4.43, 10.02], [-5.76, 5.54, 10.8], [-5.76, 3.32, 11.59], [-5.76, 5.54, 13.16], [-5.76, 3.32, 13.94], [-3.84, 4.43, 14.73], [-5.76, 3.32, 16.29], [-3.84, 4.43, 17.08], [-5.76, 5.54, 17.86], [-3.84, 4.44, 19.39], [-5.75, 5.5, 20.23], [-5.78, 3.24, 20.94], [-6.03, 5.45, 22.75], [-5.57, 3.27, 23.23], [-3.84, 4.38, 22.19], [-7.67, 0.0, 6.87], [-5.75, 1.11, 7.68], [-7.67, 2.22, 8.47], [-5.76, 1.11, 10.02], [-0.0, 2.21, 10.8], [-7.67, 6.64, 11.59], [-7.67, 2.22, 13.16], [0.0, 0.0, 13.94], [-5.76, 1.11, 14.73], [0.0, 0.0, 16.29], [-5.76, 1.11, 17.08], [-7.67, 2.22, 17.86], [-5.76, 1.08, 19.41], [-7.66, 2.19, 20.17], [-7.66, 0.04, 21.05], [-7.63, 2.37, 22.58], [-0.04, 0.15, 23.38], [-5.76, 1.07, 24.02], [-1.91, 3.33, 6.87], [-7.67, 4.43, 7.68], [-1.91, 5.54, 8.47], [-7.67, 4.43, 10.02], [-1.92, 5.54, 10.8], [-1.92, 3.32, 11.59], [-1.92, 5.54, 13.16], [-1.92, 3.32, 13.94], [-7.67, 4.43, 14.73], [-1.92, 3.32, 16.29], [-7.67, 4.43, 17.08], [-1.92, 5.54, 17.86], [-7.67, 4.47, 19.44], [-1.97, 5.55, 20.23], [-1.83, 3.32, 20.92], [-1.85, 5.77, 22.67], [-1.96, 3.44, 23.18], [-0.32, 4.52, 24.49], [-1.79, 4.8, 43.53], [-1.49, 1.87, 42.6], [-7.27, 6.34, 42.43], [-6.13, 2.26, 42.24], [-5.95, 4.52, 41.68], [-3.74, 1.39, 41.72], [-1.98, 4.57, 41.84], [-7.64, 1.32, 41.86], [-3.56, 3.66, 41.65], [-2.38, 6.19, 41.16], [-0.44, 3.93, 41.07], [-5.3, 6.59, 40.52], [-0.25, 1.25, 40.08], [-5.34, 3.86, 39.53], [-3.44, 1.7, 39.42], [-2.33, 4.25, 39.03], [-1.84, 6.58, 38.81], [-7.67, 3.23, 38.77], [-5.7, 6.55, 38.77], [-3.82, 3.3, 38.75], [-7.19, 5.58, 38.56], [-6.02, 1.51, 38.08], [-4.23, 5.9, 37.96], [-1.52, 1.92, 37.46], [-4.1, 3.22, 37.0], [-1.4, 5.83, 36.52], [-7.3, 3.63, 36.37], [-6.12, 6.23, 35.96], [-5.68, 1.91, 35.7], [-3.77, 5.22, 35.68], [-1.86, 1.89, 35.69], [-7.6, 5.25, 35.69], [-3.34, 0.9, 35.44], [-2.15, 3.51, 35.01], [-0.38, 1.3, 34.88], [-5.36, 3.92, 34.39], [-0.26, 5.22, 33.93], [-5.24, 1.18, 33.45], [-3.46, 5.63, 33.3], [-2.28, 1.59, 32.89], [-1.85, 3.91, 32.63], [-7.61, 0.57, 32.61], [-5.7, 3.89, 32.62], [-3.76, 0.6, 32.62], [-7.17, 2.9, 32.37], [-5.99, 5.51, 31.94], [-4.22, 3.29, 31.81], [-1.52, 5.92, 31.32], [-4.1, 0.57, 30.86], [-1.39, 3.23, 30.37], [-7.23, 0.99, 30.23], [-6.07, 3.54, 29.78], [-5.63, 5.91, 29.54], [-3.78, 2.54, 29.52], [-1.8, 5.82, 29.56], [-7.58, 2.6, 29.56], [-3.31, 4.87, 29.31], [-2.15, 0.8, 28.94], [-0.26, 5.26, 28.82], [-5.31, 1.21, 28.11], [-0.26, 2.55, 27.81], [-5.17, 5.11, 27.31], [-3.22, 2.96, 27.16], [-2.09, 5.47, 26.86], [-1.8, 1.12, 26.62], [-7.39, 4.55, 26.6], [-5.58, 1.15, 26.34], [-3.62, 4.58, 26.54], [-7.12, 0.22, 26.12], [-5.83, 2.85, 25.85], [-4.03, 0.41, 25.77], [-3.73, 4.39, 24.78]], "relaxed_positions_A": [[-3.83, 0.0, 6.87], [-1.92, 1.11, 7.68], [-3.83, 2.22, 8.47], [-1.92, 1.11, 10.02], [-3.84, 2.21, 10.8], [-3.84, 6.64, 11.59], [-3.84, 2.22, 13.16], [-3.84, 0.0, 13.94], [-1.92, 1.11, 14.73], [-3.84, 0.0, 16.29], [-1.92, 1.11, 17.08], [-3.84, 2.22, 17.86], [-1.92, 1.09, 19.43], [-3.82, 2.26, 20.22], [-3.91, 0.06, 20.95], [-3.67, 1.96, 22.69], [-3.95, 6.43, 23.24], [-1.59, 1.52, 24.48], [-5.75, 3.33, 6.87], [-3.84, 4.43, 7.68], [-5.75, 5.54, 8.47], [-3.84, 4.43, 10.02], [-5.76, 5.54, 10.8], [-5.76, 3.32, 11.59], [-5.76, 5.54, 13.16], [-5.76, 3.32, 13.94], [-3.84, 4.43, 14.73], [-5.76, 3.32, 16.29], [-3.84, 4.43, 17.08], [-5.76, 5.54, 17.86], [-3.84, 4.44, 19.38], [-5.75, 5.5, 20.23], [-5.78, 3.24, 20.94], [-6.02, 5.46, 22.75], [-5.57, 3.27, 23.23], [-3.84, 4.38, 22.18], [-7.67, 0.0, 6.87], [-5.75, 1.11, 7.68], [-7.67, 2.22, 8.47], [-5.76, 1.11, 10.02], [-0.0, 2.21, 10.8], [-7.67, 6.64, 11.59], [-7.67, 2.22, 13.16], [0.0, 0.0, 13.94], [-5.76, 1.11, 14.73], [0.0, 0.0, 16.29], [-5.76, 1.11, 17.08], [-7.67, 2.22, 17.86], [-5.76, 1.08, 19.4], [-7.66, 2.2, 20.17], [-7.66, 0.04, 21.04], [-7.64, 2.36, 22.57], [-0.04, 0.15, 23.38], [-5.76, 1.08, 24.0], [-1.91, 3.33, 6.87], [-7.67, 4.43, 7.68], [-1.91, 5.54, 8.47], [-7.67, 4.43, 10.02], [-1.92, 5.54, 10.8], [-1.92, 3.32, 11.59], [-1.92, 5.54, 13.16], [-1.92, 3.32, 13.94], [-7.67, 4.43, 14.73], [-1.92, 3.32, 16.29], [-7.67, 4.43, 17.08], [-1.92, 5.54, 17.86], [-7.67, 4.47, 19.43], [-1.96, 5.55, 20.23], [-1.83, 3.32, 20.92], [-1.85, 5.77, 22.67], [-1.96, 3.44, 23.18], [-0.32, 4.51, 24.48], [-1.8, 4.78, 43.5], [-1.5, 1.85, 42.58], [-7.27, 6.32, 42.41], [-6.14, 2.24, 42.22], [-5.95, 4.5, 41.65], [-3.74, 1.37, 41.7], [-1.99, 4.55, 41.82], [-7.64, 1.3, 41.84], [-3.56, 3.64, 41.63], [-2.38, 6.17, 41.14], [-0.45, 3.91, 41.05], [-5.31, 6.57, 40.49], [-0.25, 1.23, 40.06], [-5.34, 3.84, 39.51], [-3.45, 1.68, 39.4], [-2.33, 4.23, 39.01], [-1.84, 6.57, 38.79], [-7.68, 3.21, 38.75], [-5.7, 6.53, 38.75], [-3.82, 3.29, 38.73], [-7.19, 5.57, 38.53], [-6.02, 1.5, 38.06], [-4.23, 5.88, 37.94], [-1.53, 1.9, 37.43], [-4.1, 3.2, 36.97], [-1.4, 5.81, 36.5], [-7.3, 3.61, 36.35], [-6.12, 6.22, 35.93], [-5.69, 1.9, 35.68], [-3.78, 5.2, 35.66], [-1.86, 1.87, 35.67], [-7.6, 5.23, 35.67], [-3.34, 0.88, 35.41], [-2.16, 3.49, 34.99], [-0.39, 1.28, 34.85], [-5.36, 3.9, 34.36], [-0.27, 5.2, 33.9], [-5.24, 1.17, 33.43], [-3.46, 5.61, 33.28], [-2.29, 1.57, 32.86], [-1.85, 3.9, 32.61], [-7.61, 0.56, 32.59], [-5.7, 3.87, 32.6], [-3.77, 0.59, 32.6], [-7.18, 2.88, 32.34], [-5.99, 5.49, 31.92], [-4.23, 3.28, 31.78], [-1.53, 5.9, 31.29], [-4.1, 0.55, 30.83], [-1.4, 3.23, 30.34], [-7.24, 0.98, 30.2], [-6.07, 3.53, 29.77], [-5.64, 5.9, 29.53], [-3.78, 2.53, 29.51], [-1.8, 5.8, 29.54], [-7.59, 2.6, 29.54], [-3.31, 4.86, 29.27], [-2.14, 0.8, 28.93], [-0.26, 5.24, 28.8], [-5.32, 1.21, 28.11], [-0.25, 2.54, 27.79], [-5.17, 5.12, 27.29], [-3.22, 2.95, 27.15], [-2.09, 5.47, 26.85], [-1.8, 1.12, 26.6], [-7.39, 4.55, 26.58], [-5.58, 1.16, 26.33], [-3.62, 4.58, 26.54], [-7.12, 0.22, 26.09], [-5.82, 2.85, 25.84], [-4.04, 0.41, 25.75], [-3.72, 4.4, 24.77]], "largest_force_eV_per_A": 0.07}, "notes_on_the_results": {"warnings": ["The joined cell has rearranged, moving an atom of F in CaF₂ by 1.9 Å, and another search could end elsewhere."]}, "run_times": ["structure search with the learned potential PET-MAD and D3 (144 atoms): 252 s on 16 vCPUs (Intel Xeon).", "r²SCAN+rVV10 potentials and edges of a bulk crystal in our DFT code, 2 runs (3 to 12 atoms): 8 to 9 s each on 16 vCPUs (Intel Xeon).", "HSE06 band edges of a bulk crystal in our DFT code, 2 runs (3 to 12 atoms): 5 to 14 s each on 16 vCPUs (AMD EPYC, Intel Xeon).", "r²SCAN+rVV10 relaxation of a slab in our DFT code, 3 runs (72 to 144 atoms): 80 to 367 s each on 16 vCPUs (Intel Xeon).", "r²SCAN+rVV10 single point of a slab in our DFT code, 3 runs (72 to 144 atoms): 55 to 295 s each on 16 vCPUs (Intel Xeon)."]}